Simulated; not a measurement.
{"series": "Reactions with SiCl3 in the gas: abstraction, at a precursor's Cl", "what_changes": "the precursor, which may be a fragment of one or the product of its earlier exchanges, and may never have been made", "about": "These values are gathered from the members' own records, and the series may have further members that aren't given here. A pair of members is compared in the methods that have both. The methods disagree on it if two put it in opposite orders, each by more than any stated margin, and it's otherwise too close to tell if one is within that margin. Signs are counted likewise. A percentage is null where the mean size is within the margin. Agreement between methods doesn't show that they're right.", "quantities": [{"quantity": "the reaction's enthalpy at 298 K, in kJ/mol", "methods_and_checks": ["Single points in def2-TZVPD in PySCF, on ωB97X-D3(BJ) structures (or in a few cases ωB97X-V's) that the learned potential OrbMol-v2 proposed, with harmonic thermal terms. Each is one reaction of free molecules in the gas, which was listed by rule, and the pair may react faster in another way. Against measurements on small molecules, ωB97M-V missed three of our five marks. Its reaction enthalpies are off by 7 kJ/mol on average (8%) in 27 cases with no transition metal, which passed, and by 20 (24%) in 14 with one, which missed. Its 16 rates of abstraction are off threefold on average, which passed. Its 12 other rates are off twentyfold, and their changes between like cases by 106%, which missed. The worst are its only two of transition metals: Ti(NMe2)4 with NH3 is ten million times too slow, for no known reason, and Fe(CO)4 with H2, which changes spin, 20,000 times too fast. Its 20 activation energies are off by 7 kJ/mol (42%), which missed. In that order CCSD(T), which lacks that Ti case, is off by 6%, 16%, elevenfold, eightfold and 21%. Four more cases have no calculated rate. Nearly all the rates are of silanes and germanes, and none is of Mo, W, Ru, Rh or Ir, nor of an exchange between centres, a silylation, an addition to an oxo or a transfer of O."], "members": [{"member": "Al(CH3)2Cl + SiCl3 → Al(CH3)2 + SiCl4", "ωB97M-V": 59.5, "PW6B95-D3(BJ)": 60.2, "PBE0-D3(BJ)": 56.6, "r²SCAN-D4": 63.2}, {"member": "AlCl3 + SiCl3 → AlCl2 + SiCl4", "ωB97M-V": 25.1, "PW6B95-D3(BJ)": 26.3, "PBE0-D3(BJ)": 24.2, "r²SCAN-D4": 30.8}, {"member": "BCl3 + SiCl3 → BCl2 + SiCl4", "ωB97M-V": 40.8, "PW6B95-D3(BJ)": 43.9, "PBE0-D3(BJ)": 44.0, "r²SCAN-D4": 38.6}, {"member": "Co(tmeda)Cl2 + SiCl3 → Co(tmeda)Cl + SiCl4 (tmeda is tetramethylethylenediamine, C6H16N2) (Co(tmeda)Cl2 as a quartet) (Co(tmeda)Cl as a triplet)", "note": "Its own record has doubts.", "ωB97M-V": -54.4, "PW6B95-D3(BJ)": -38.5, "PBE0-D3(BJ)": -29.9, "r²SCAN-D4": -37.8}, {"member": "CoCl2 + SiCl3 → CoCl + SiCl4 (CoCl2 as a quartet) (CoCl as a triplet)", "note": "Its own record has doubts.", "ωB97M-V": -72.9, "PW6B95-D3(BJ)": -55.3, "PBE0-D3(BJ)": -45.6, "r²SCAN-D4": -32.8}, {"member": "CrO2Cl2 + SiCl3 → CrO2Cl + SiCl4", "note": "Its own record has doubts.", "ωB97M-V": -202.9, "PW6B95-D3(BJ)": -176.5, "PBE0-D3(BJ)": -166.9, "r²SCAN-D4": -115.4}, {"member": "CuCl + SiCl3 → Cu + SiCl4", "note": "Its own record has doubts.", "ωB97M-V": -93.4, "PW6B95-D3(BJ)": -94.6, "PBE0-D3(BJ)": -93.7, "r²SCAN-D4": -79.6}, {"member": "GeCl2 + SiCl3 → GeCl + SiCl4", "note": "Its own record has doubts.", "ωB97M-V": -58.5, "PW6B95-D3(BJ)": -40.2, "PBE0-D3(BJ)": -40.7, "r²SCAN-D4": -34.4}, {"member": "GeCl4 + SiCl3 → GeCl3 + SiCl4", "ωB97M-V": -83.4, "PW6B95-D3(BJ)": -77.3, "PBE0-D3(BJ)": -70.9, "r²SCAN-D4": -71.8}, {"member": "HfCl4 + SiCl3 → HfCl3 + SiCl4", "note": "Its own record has doubts.", "ωB97M-V": 33.5, "PW6B95-D3(BJ)": 48.7, "PBE0-D3(BJ)": 48.0, "r²SCAN-D4": 54.5}, {"member": "InCl3 + SiCl3 → InCl2 + SiCl4", "ωB97M-V": -103.8, "PW6B95-D3(BJ)": -99.7, "PBE0-D3(BJ)": -95.9, "r²SCAN-D4": -94.5}, {"member": "IrCl(CO)3 + SiCl3 → Ir(CO)3 + SiCl4", "note": "Its own record has doubts.", "ωB97M-V": -73.1, "PW6B95-D3(BJ)": -67.0, "PBE0-D3(BJ)": -66.7, "r²SCAN-D4": -66.0}, {"member": "IrCl3 + SiCl3 → IrCl2 + SiCl4 (IrCl3 as a triplet) (IrCl2 as a quartet)", "note": "Its own record has doubts.", "ωB97M-V": -241.4, "PW6B95-D3(BJ)": -206.0, "PBE0-D3(BJ)": -200.6, "r²SCAN-D4": -184.3}, {"member": "Mo((CH3)3CN)2Cl2 + SiCl3 → Mo((CH3)3CN)2Cl + SiCl4", "note": "Its own record has doubts.", "ωB97M-V": -63.6, "PW6B95-D3(BJ)": -40.0, "PBE0-D3(BJ)": -35.2, "r²SCAN-D4": -21.1}, {"member": "MoCl4 + SiCl3 → MoCl3 + SiCl4 (MoCl4 as a triplet) (MoCl3 as a quartet)", "note": "Its own record has doubts.", "ωB97M-V": -143.4, "PW6B95-D3(BJ)": -111.0, "PBE0-D3(BJ)": -111.9, "r²SCAN-D4": -92.3}, {"member": "MoCl5 + SiCl3 → MoCl4 + SiCl4 (MoCl4 as a triplet)", "ωB97M-V": -305.4, "PW6B95-D3(BJ)": -270.0, "PBE0-D3(BJ)": -267.4, "r²SCAN-D4": -241.2}, {"member": "MoCp2Cl2 + SiCl3 → MoCp2Cl + SiCl4 (Cp is cyclopentadienyl, C5H5)", "ωB97M-V": -183.3, "PW6B95-D3(BJ)": -162.0, "PBE0-D3(BJ)": -163.2, "r²SCAN-D4": -152.7}, {"member": "MoO2Cl2 + SiCl3 → MoO2Cl + SiCl4", "note": "Its own record has doubts.", "ωB97M-V": -64.5, "PW6B95-D3(BJ)": -40.3, "PBE0-D3(BJ)": -34.6, "r²SCAN-D4": -14.6}, {"member": "MoOCl3 + SiCl3 → MoOCl2 + SiCl4 (MoOCl2 as a triplet)", "note": "Its own record has doubts.", "ωB97M-V": -151.6, "PW6B95-D3(BJ)": -122.3, "PBE0-D3(BJ)": -120.1, "r²SCAN-D4": -97.6}, {"member": "MoOCl4 + SiCl3 → MoOCl3 + SiCl4", "ωB97M-V": -285.5, "PW6B95-D3(BJ)": -250.5, "PBE0-D3(BJ)": -244.9, "r²SCAN-D4": -211.7}, {"member": "Nb(CH3)3Cl2 + SiCl3 → Nb(CH3)3Cl + SiCl4", "ωB97M-V": -99.8, "PW6B95-D3(BJ)": -75.0, "PBE0-D3(BJ)": -74.4, "r²SCAN-D4": -52.2}, {"member": "NbCl5 + SiCl3 → NbCl4 + SiCl4", "ωB97M-V": -200.5, "PW6B95-D3(BJ)": -168.2, "PBE0-D3(BJ)": -165.1, "r²SCAN-D4": -137.3}, {"member": "Ni(tmeda)Cl2 + SiCl3 → Ni(tmeda)Cl + SiCl4 (tmeda is tetramethylethylenediamine, C6H16N2) (Ni(tmeda)Cl2 as a triplet)", "note": "Its own record has doubts.", "ωB97M-V": -112.9, "PW6B95-D3(BJ)": -104.0, "PBE0-D3(BJ)": -93.7, "r²SCAN-D4": -78.3}, {"member": "NiCl2 + SiCl3 → NiCl + SiCl4 (NiCl2 as a triplet)", "ωB97M-V": -117.2, "PW6B95-D3(BJ)": -98.7, "PBE0-D3(BJ)": -86.4, "r²SCAN-D4": -41.7}, {"member": "PtCl2(CO)2 + SiCl3 → PtCl(CO)2 + SiCl4", "note": "Its own record has doubts.", "ωB97M-V": -144.3, "PW6B95-D3(BJ)": -131.0, "PBE0-D3(BJ)": -126.1, "r²SCAN-D4": -119.6}, {"member": "ReCl5 + SiCl3 → ReCl4 + SiCl4 (ReCl5 as a triplet) (ReCl4 as a quartet)", "note": "Its own record has doubts.", "ωB97M-V": -215.8, "PW6B95-D3(BJ)": -183.9, "PBE0-D3(BJ)": -181.4, "r²SCAN-D4": -164.1}, {"member": "RhCl(CO)2 + SiCl3 → Rh(CO)2 + SiCl4", "note": "Its own record has doubts.", "ωB97M-V": -112.4, "PW6B95-D3(BJ)": -98.3, "PBE0-D3(BJ)": -83.3, "r²SCAN-D4": -46.4}, {"member": "RhCl(PF3)2 + SiCl3 → Rh(PF3)2 + SiCl4", "note": "Its own record has doubts.", "ωB97M-V": -111.5, "PW6B95-D3(BJ)": -99.5, "PBE0-D3(BJ)": -93.0, "r²SCAN-D4": -70.4}, {"member": "RhCl3 + SiCl3 → RhCl2 + SiCl4 (RhCl2 as a quartet)", "note": "Its own record has doubts.", "ωB97M-V": -277.6, "PW6B95-D3(BJ)": -252.5, "PBE0-D3(BJ)": -252.8, "r²SCAN-D4": -220.8}, {"member": "RuCl2(CO)3 + SiCl3 → RuCl(CO)3 + SiCl4", "note": "Its own record has doubts.", "ωB97M-V": -179.9, "PW6B95-D3(BJ)": -161.2, "PBE0-D3(BJ)": -152.4, "r²SCAN-D4": -129.8}, {"member": "RuCl4 + SiCl3 → RuCl3 + SiCl4 (RuCl3 as a quartet)", "note": "Its own record has doubts.", "ωB97M-V": -234.3, "PW6B95-D3(BJ)": -204.9, "PBE0-D3(BJ)": -208.1, "r²SCAN-D4": -191.8}, {"member": "ScCl3 + SiCl3 → ScCl2 + SiCl4", "ωB97M-V": 22.3, "PW6B95-D3(BJ)": 46.2, "PBE0-D3(BJ)": 51.7, "r²SCAN-D4": 66.8}, {"member": "ScCp2Cl + SiCl3 → ScCp2 + SiCl4 (Cp is cyclopentadienyl, C5H5)", "note": "Its own record has doubts.", "ωB97M-V": 16.3, "PW6B95-D3(BJ)": 34.7, "PBE0-D3(BJ)": 31.9, "r²SCAN-D4": 45.0}, {"member": "SiCl(CH3)3 + SiCl3 → Si(CH3)3 + SiCl4", "ωB97M-V": 39.3, "PW6B95-D3(BJ)": 40.0, "PBE0-D3(BJ)": 37.7, "r²SCAN-D4": 39.4}, {"member": "SiH2Cl2 + SiCl3 → SiH2Cl + SiCl4", "ωB97M-V": 4.3, "PW6B95-D3(BJ)": 9.0, "PBE0-D3(BJ)": 6.8, "r²SCAN-D4": 7.7}, {"member": "SiHCl3 + SiCl3 → SiHCl2 + SiCl4", "ωB97M-V": 4.3, "PW6B95-D3(BJ)": 6.5, "PBE0-D3(BJ)": 5.7, "r²SCAN-D4": 6.6}, {"member": "SnCl2 + SiCl3 → SnCl + SiCl4", "note": "Its own record has doubts.", "ωB97M-V": -68.2, "PW6B95-D3(BJ)": -47.4, "PBE0-D3(BJ)": -49.0, "r²SCAN-D4": -42.2}, {"member": "SnCl4 + SiCl3 → SnCl3 + SiCl4", "ωB97M-V": -117.4, "PW6B95-D3(BJ)": -112.8, "PBE0-D3(BJ)": -107.0, "r²SCAN-D4": -108.2}, {"member": "Ta(CH3)3Cl2 + SiCl3 → Ta(CH3)3Cl + SiCl4", "note": "Its own record has doubts.", "ωB97M-V": -46.5, "PW6B95-D3(BJ)": -25.1, "PBE0-D3(BJ)": -26.3, "r²SCAN-D4": -13.0}, {"member": "TaCl5 + SiCl3 → TaCl4 + SiCl4", "note": "Its own record has doubts.", "ωB97M-V": -122.7, "PW6B95-D3(BJ)": -95.9, "PBE0-D3(BJ)": -95.8, "r²SCAN-D4": -79.0}, {"member": "Ti(CH3)Cl3 + SiCl3 → Ti(CH3)Cl2 + SiCl4", "ωB97M-V": -75.8, "PW6B95-D3(BJ)": -50.2, "PBE0-D3(BJ)": -44.1, "r²SCAN-D4": -9.6}, {"member": "Ti(N(CH3)2)2Cl2 + SiCl3 → Ti(N(CH3)2)2Cl + SiCl4", "note": "Its own record has doubts.", "ωB97M-V": -43.2, "PW6B95-D3(BJ)": -19.8, "PBE0-D3(BJ)": -15.0, "r²SCAN-D4": 14.2}, {"member": "TiCl4 + SiCl3 → TiCl3 + SiCl4", "note": "Its own record has doubts.", "ωB97M-V": -118.4, "PW6B95-D3(BJ)": -89.0, "PBE0-D3(BJ)": -81.5, "r²SCAN-D4": -43.4}, {"member": "TiCpCl3 + SiCl3 → TiCpCl2 + SiCl4 (Cp is cyclopentadienyl, C5H5)", "note": "Its own record has doubts.", "ωB97M-V": -138.7, "PW6B95-D3(BJ)": -109.3, "PBE0-D3(BJ)": -104.6, "r²SCAN-D4": -71.5}, {"member": "VCl4 + SiCl3 → VCl3 + SiCl4 (VCl3 as a triplet)", "ωB97M-V": -196.0, "PW6B95-D3(BJ)": -165.5, "PBE0-D3(BJ)": -158.2, "r²SCAN-D4": -112.3}, {"member": "VOCl3 + SiCl3 → VOCl2 + SiCl4", "ωB97M-V": -176.2, "PW6B95-D3(BJ)": -147.0, "PBE0-D3(BJ)": -138.0, "r²SCAN-D4": -90.6}, {"member": "WCl5 + SiCl3 → WCl4 + SiCl4 (WCl4 as a triplet)", "note": "Its own record has doubts.", "ωB97M-V": -218.1, "PW6B95-D3(BJ)": -189.3, "PBE0-D3(BJ)": -188.8, "r²SCAN-D4": -172.4}, {"member": "WCl6 + SiCl3 → WCl5 + SiCl4", "note": "Its own record has doubts.", "ωB97M-V": -273.2, "PW6B95-D3(BJ)": -229.4, "PBE0-D3(BJ)": -227.2, "r²SCAN-D4": -196.5}, {"member": "WO2Cl2 + SiCl3 → WO2Cl + SiCl4", "note": "Its own record has doubts.", "ωB97M-V": -27.1, "PW6B95-D3(BJ)": -4.6, "PBE0-D3(BJ)": -1.7, "r²SCAN-D4": 10.5}, {"member": "WOCl4 + SiCl3 → WOCl3 + SiCl4", "note": "Its own record has doubts.", "ωB97M-V": -194.1, "PW6B95-D3(BJ)": -163.9, "PBE0-D3(BJ)": -160.1, "r²SCAN-D4": -136.8}, {"member": "YCl3 + SiCl3 → YCl2 + SiCl4", "note": "Its own record has doubts.", "ωB97M-V": 52.5, "PW6B95-D3(BJ)": 58.8, "PBE0-D3(BJ)": 59.2, "r²SCAN-D4": 69.7}, {"member": "ZnCl2 + SiCl3 → ZnCl + SiCl4", "ωB97M-V": -36.2, "PW6B95-D3(BJ)": -29.0, "PBE0-D3(BJ)": -27.7, "r²SCAN-D4": -21.7}, {"member": "ZrCl4 + SiCl3 → ZrCl3 + SiCl4", "ωB97M-V": 6.6, "PW6B95-D3(BJ)": 25.9, "PBE0-D3(BJ)": 27.0, "r²SCAN-D4": 38.3}], "agreement": {"margin": 4.0, "all methods": {"on_each_member's_sign": {"agree": 51, "disagree": 2}, "on_each_pair's_order": {"agree": 1240, "disagree": 80, "too_close_to_tell": 58}}, "PW6B95-D3(BJ) against ωB97M-V": {"on_each_member's_sign": {"agree": 53, "disagree": 0}, "on_each_pair's_order": {"agree": 1307, "disagree": 15, "too_close_to_tell": 56}, "mean_difference": 19.4, "mean_absolute_difference_as_percent_of_the_mean_size": 16.8, "mean_absolute_difference_in_changes_between_members_as_percent_of_their_mean_size": 11.7}, "PBE0-D3(BJ) against ωB97M-V": {"on_each_member's_sign": {"agree": 52, "disagree": 0, "too_close_to_tell": 1}, "on_each_pair's_order": {"agree": 1305, "disagree": 24, "too_close_to_tell": 49}, "mean_difference": 22.6, "mean_absolute_difference_as_percent_of_the_mean_size": 19.7, "mean_absolute_difference_in_changes_between_members_as_percent_of_their_mean_size": 13.2}, "r²SCAN-D4 against ωB97M-V": {"on_each_member's_sign": {"agree": 51, "disagree": 2}, "on_each_pair's_order": {"agree": 1249, "disagree": 77, "too_close_to_tell": 52}, "mean_difference": 40.0, "mean_absolute_difference_as_percent_of_the_mean_size": 34.6, "mean_absolute_difference_in_changes_between_members_as_percent_of_their_mean_size": 26.3}}}, {"quantity": "the enthalpy of the fastest path's highest saddle over the free reactants at 298 K, in kJ/mol", "methods_and_checks": ["Single points in def2-TZVPD in PySCF, on ωB97X-D3(BJ) structures (or in a few cases ωB97X-V's) that the learned potential OrbMol-v2 proposed, with harmonic thermal terms. Each is one reaction of free molecules in the gas, which was listed by rule, and the pair may react faster in another way. Against measurements on small molecules, ωB97M-V missed three of our five marks. Its reaction enthalpies are off by 7 kJ/mol on average (8%) in 27 cases with no transition metal, which passed, and by 20 (24%) in 14 with one, which missed. Its 16 rates of abstraction are off threefold on average, which passed. Its 12 other rates are off twentyfold, and their changes between like cases by 106%, which missed. The worst are its only two of transition metals: Ti(NMe2)4 with NH3 is ten million times too slow, for no known reason, and Fe(CO)4 with H2, which changes spin, 20,000 times too fast. Its 20 activation energies are off by 7 kJ/mol (42%), which missed. In that order CCSD(T), which lacks that Ti case, is off by 6%, 16%, elevenfold, eightfold and 21%. Four more cases have no calculated rate. Nearly all the rates are of silanes and germanes, and none is of Mo, W, Ru, Rh or Ir, nor of an exchange between centres, a silylation, an addition to an oxo or a transfer of O."], "members": [{"member": "AlCl3 + SiCl3 → AlCl2 + SiCl4", "ωB97M-V": 37.9, "PW6B95-D3(BJ)": 29.6, "PBE0-D3(BJ)": 22.8, "r²SCAN-D4": 31.0}, {"member": "BCl3 + SiCl3 → BCl2 + SiCl4", "ωB97M-V": 61.1, "PW6B95-D3(BJ)": 55.4, "PBE0-D3(BJ)": 50.2, "r²SCAN-D4": 49.0}, {"member": "CoCl2 + SiCl3 → CoCl + SiCl4 (CoCl2 as a quartet) (CoCl as a triplet)", "note": "Its own record has doubts.", "ωB97M-V": -111.0, "PW6B95-D3(BJ)": -112.7, "PBE0-D3(BJ)": -111.5, "r²SCAN-D4": -133.2}, {"member": "CuCl + SiCl3 → Cu + SiCl4", "note": "Its own record has doubts.", "ωB97M-V": -60.0, "PW6B95-D3(BJ)": -68.8, "PBE0-D3(BJ)": -68.8, "r²SCAN-D4": -81.8}, {"member": "GeCl2 + SiCl3 → GeCl + SiCl4", "note": "Its own record has doubts.", "ωB97M-V": -30.0, "PW6B95-D3(BJ)": -34.7, "PBE0-D3(BJ)": -39.4, "r²SCAN-D4": -34.8}, {"member": "GeCl4 + SiCl3 → GeCl3 + SiCl4", "ωB97M-V": 26.9, "PW6B95-D3(BJ)": 14.7, "PBE0-D3(BJ)": 11.6, "r²SCAN-D4": 6.2}, {"member": "HfCl4 + SiCl3 → HfCl3 + SiCl4", "note": "Its own record has doubts.", "ωB97M-V": 30.4, "PW6B95-D3(BJ)": 20.9, "PBE0-D3(BJ)": 21.2, "r²SCAN-D4": 27.6}, {"member": "IrCl(CO)3 + SiCl3 → Ir(CO)3 + SiCl4", "note": "Its own record has doubts.", "ωB97M-V": -60.2, "PW6B95-D3(BJ)": -55.8, "PBE0-D3(BJ)": -58.5, "r²SCAN-D4": -56.6}, {"member": "Mo((CH3)3CN)2Cl2 + SiCl3 → Mo((CH3)3CN)2Cl + SiCl4", "note": "Its own record has doubts.", "ωB97M-V": -0.6, "PW6B95-D3(BJ)": -7.2, "PBE0-D3(BJ)": -7.1, "r²SCAN-D4": 1.8}, {"member": "MoCl4 + SiCl3 → MoCl3 + SiCl4 (MoCl4 as a triplet) (MoCl3 as a quartet)", "note": "Its own record has doubts.", "ωB97M-V": -26.9, "PW6B95-D3(BJ)": -21.1, "PBE0-D3(BJ)": -18.0, "r²SCAN-D4": -2.6}, {"member": "MoO2Cl2 + SiCl3 → MoO2Cl + SiCl4", "note": "Its own record has doubts.", "ωB97M-V": -9.2, "PW6B95-D3(BJ)": -11.0, "PBE0-D3(BJ)": -9.7, "r²SCAN-D4": -0.9}, {"member": "MoOCl3 + SiCl3 → MoOCl2 + SiCl4 (MoOCl2 as a triplet)", "note": "Its own record has doubts.", "ωB97M-V": -50.4, "PW6B95-D3(BJ)": -51.4, "PBE0-D3(BJ)": -51.7, "r²SCAN-D4": -41.2}, {"member": "Ni(tmeda)Cl2 + SiCl3 → Ni(tmeda)Cl + SiCl4 (tmeda is tetramethylethylenediamine, C6H16N2) (Ni(tmeda)Cl2 as a triplet)", "note": "Its own record has doubts.", "ωB97M-V": -107.7, "PW6B95-D3(BJ)": -113.1, "PBE0-D3(BJ)": -93.5, "r²SCAN-D4": -92.6}, {"member": "PtCl2(CO)2 + SiCl3 → PtCl(CO)2 + SiCl4", "note": "Its own record has doubts.", "ωB97M-V": -57.4, "PW6B95-D3(BJ)": -46.9, "PBE0-D3(BJ)": -39.2, "r²SCAN-D4": -29.8}, {"member": "RhCl(CO)2 + SiCl3 → Rh(CO)2 + SiCl4", "note": "Its own record has doubts.", "ωB97M-V": -155.7, "PW6B95-D3(BJ)": -139.9, "PBE0-D3(BJ)": -131.8, "r²SCAN-D4": -118.8}, {"member": "SiCl(CH3)3 + SiCl3 → Si(CH3)3 + SiCl4", "ωB97M-V": 88.6, "PW6B95-D3(BJ)": 78.6, "PBE0-D3(BJ)": 75.3, "r²SCAN-D4": 82.5}, {"member": "SiH2Cl2 + SiCl3 → SiH2Cl + SiCl4", "ωB97M-V": 74.5, "PW6B95-D3(BJ)": 65.0, "PBE0-D3(BJ)": 58.6, "r²SCAN-D4": 55.7}, {"member": "SiHCl3 + SiCl3 → SiHCl2 + SiCl4", "ωB97M-V": 75.1, "PW6B95-D3(BJ)": 64.7, "PBE0-D3(BJ)": 58.5, "r²SCAN-D4": 55.3}, {"member": "SnCl2 + SiCl3 → SnCl + SiCl4", "note": "Its own record has doubts.", "ωB97M-V": -30.1, "PW6B95-D3(BJ)": -34.3, "PBE0-D3(BJ)": -37.5, "r²SCAN-D4": -32.3}, {"member": "SnCl4 + SiCl3 → SnCl3 + SiCl4", "ωB97M-V": 12.6, "PW6B95-D3(BJ)": -2.1, "PBE0-D3(BJ)": -4.4, "r²SCAN-D4": -10.0}, {"member": "Ti(CH3)Cl3 + SiCl3 → Ti(CH3)Cl2 + SiCl4", "ωB97M-V": 3.1, "PW6B95-D3(BJ)": -3.6, "PBE0-D3(BJ)": -3.3, "r²SCAN-D4": 5.0}, {"member": "Ti(N(CH3)2)2Cl2 + SiCl3 → Ti(N(CH3)2)2Cl + SiCl4", "note": "Its own record has doubts.", "ωB97M-V": -11.8, "PW6B95-D3(BJ)": -12.6, "PBE0-D3(BJ)": -8.0, "r²SCAN-D4": 6.7}, {"member": "TiCl4 + SiCl3 → TiCl3 + SiCl4", "note": "Its own record has doubts.", "ωB97M-V": -6.3, "PW6B95-D3(BJ)": -10.7, "PBE0-D3(BJ)": -9.4, "r²SCAN-D4": 1.6}, {"member": "TiCpCl3 + SiCl3 → TiCpCl2 + SiCl4 (Cp is cyclopentadienyl, C5H5)", "note": "Its own record has doubts.", "ωB97M-V": -16.8, "PW6B95-D3(BJ)": -25.7, "PBE0-D3(BJ)": -22.5, "r²SCAN-D4": -15.0}, {"member": "WO2Cl2 + SiCl3 → WO2Cl + SiCl4", "note": "Its own record has doubts.", "ωB97M-V": 10.5, "PW6B95-D3(BJ)": 8.4, "PBE0-D3(BJ)": 9.4, "r²SCAN-D4": 17.1}, {"member": "ZnCl2 + SiCl3 → ZnCl + SiCl4", "ωB97M-V": 13.8, "PW6B95-D3(BJ)": 7.5, "PBE0-D3(BJ)": 5.6, "r²SCAN-D4": 6.7}, {"member": "ZrCl4 + SiCl3 → ZrCl3 + SiCl4", "ωB97M-V": 20.3, "PW6B95-D3(BJ)": 11.3, "PBE0-D3(BJ)": 12.8, "r²SCAN-D4": 19.0}], "agreement": {"margin": 4.0, "all methods": {"on_each_member's_sign": {"agree": 20, "disagree": 2, "too_close_to_tell": 5}, "on_each_pair's_order": {"agree": 308, "disagree": 14, "too_close_to_tell": 29}}, "PW6B95-D3(BJ) against ωB97M-V": {"on_each_member's_sign": {"agree": 24, "disagree": 0, "too_close_to_tell": 3}, "on_each_pair's_order": {"agree": 327, "disagree": 2, "too_close_to_tell": 22}, "mean_difference": -4.3, "mean_absolute_difference_as_percent_of_the_mean_size": 15.9, "mean_absolute_difference_in_changes_between_members_as_percent_of_their_mean_size": 11.2}, "PBE0-D3(BJ) against ωB97M-V": {"on_each_member's_sign": {"agree": 24, "disagree": 1, "too_close_to_tell": 2}, "on_each_pair's_order": {"agree": 321, "disagree": 2, "too_close_to_tell": 28}, "mean_difference": -4.04, "mean_absolute_difference_as_percent_of_the_mean_size": 21.1, "mean_absolute_difference_in_changes_between_members_as_percent_of_their_mean_size": 17.6}, "r²SCAN-D4 against ωB97M-V": {"on_each_member's_sign": {"agree": 20, "disagree": 2, "too_close_to_tell": 5}, "on_each_pair's_order": {"agree": 309, "disagree": 14, "too_close_to_tell": 28}, "mean_difference": -0.189, "mean_absolute_difference_as_percent_of_the_mean_size": 28.0, "mean_absolute_difference_in_changes_between_members_as_percent_of_their_mean_size": 27.6}}}]}